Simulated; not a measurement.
{"series": "The slip by 1/3[-1 2 -1 0] on (1 0 -1 0) in wurtzite InN, by normal strain", "what_changes": "the normal strain", "about": "These values are gathered from the members' own records, and the series may have further members that aren't given here. A pair of members is compared in the methods that have both. The methods disagree on it if two put it in opposite orders, each by more than any stated margin, and it's otherwise too close to tell if one is within that margin. Signs are counted likewise. A percentage is null where the mean size is within the margin. Agreement between methods doesn't show that they're right.", "quantities": [{"quantity": "the highest energy on the straight path, in mJ/m²", "methods_and_checks": [{"for": ["−3% of normal strain", "+3% of normal strain"], "about": "r²SCAN relaxed a member in the DFT code, with plane waves and PAW, and any other functional is a single point on that structure, scaled to its own volume but for HSE06 and TASK. The strain lies along the normal, with the plane's lattice held. Every functional's energy is at r²SCAN's constant normal stress, and counts the work done against that, which is most of the strain's effect, so their agreement on it says little. The energy of slip hasn't been checked against measurements. The effect of strain or of carriers hasn't been checked against measurements."}, {"for": ["none"], "about": "r²SCAN relaxed a member in the DFT code, with plane waves and PAW, and any other functional is a single point on that structure, scaled to its own volume but for HSE06 and TASK. The energy of slip hasn't been checked against measurements."}], "members": [{"member": "−3% of normal strain", "note": "In HSE06 the DFT code warned of gap_may_close. That is a numerical caution on a cell with little or no gap, and not a finding.", "r2SCAN": 1581.0, "HSE06": 1726.0, "PBEsol": 1484.0, "LDA": 1548.0}, {"member": "none", "note": "In HSE06 the DFT code warned of gap_may_close. That is a numerical caution on a cell with little or no gap, and not a finding.", "r2SCAN": 1496.0, "HSE06": 1637.0, "PBEsol": 1409.0, "LDA": 1480.0}, {"member": "+3% of normal strain", "note": "In HSE06 the DFT code warned of gap_may_close. That is a numerical caution on a cell with little or no gap, and not a finding.", "r2SCAN": 1427.0, "HSE06": 1561.0, "PBEsol": 1349.0, "LDA": 1428.0}], "agreement": {"margin": 5.0, "all methods": {"on_each_member's_sign": {"agree": 3, "disagree": 0}, "on_each_pair's_order": {"agree": 3, "disagree": 0}}, "HSE06 against r2SCAN": {"on_each_member's_sign": {"agree": 3, "disagree": 0}, "on_each_pair's_order": {"agree": 3, "disagree": 0}, "mean_difference": 140.0, "mean_absolute_difference_as_percent_of_the_mean_size": 9.3, "mean_absolute_difference_in_changes_between_members_as_percent_of_their_mean_size": 7.1}, "PBEsol against r2SCAN": {"on_each_member's_sign": {"agree": 3, "disagree": 0}, "on_each_pair's_order": {"agree": 3, "disagree": 0}, "mean_difference": -87.3, "mean_absolute_difference_as_percent_of_the_mean_size": 5.8, "mean_absolute_difference_in_changes_between_members_as_percent_of_their_mean_size": 12.3}, "LDA against r2SCAN": {"on_each_member's_sign": {"agree": 3, "disagree": 0}, "on_each_pair's_order": {"agree": 3, "disagree": 0}, "mean_difference": -16.0, "mean_absolute_difference_as_percent_of_the_mean_size": 1.1, "mean_absolute_difference_in_changes_between_members_as_percent_of_their_mean_size": 22.1}}}]}